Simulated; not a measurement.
{"film": "amorphous Ga–Zn oxide (Ga:Zn = 1:1)", "defect": "a doubly ionised oxygen vacancy", "series": "Oxygen vacancies in whole cells of amorphous In–Ga–Zn oxides, from film to film", "method": "Plane-wave PAW DFT in our DFT code, at the one k-point (¼, ¼, ¼) and at the film's own fixed lattice. r²SCAN found the structures, with the middle of a smooth cutoff at 330 eV in the searches and then at 540 eV. HSE06, DD-PBE0 and HISS are single points at those structures, at 510 eV. DD-PBE0 has 1/ε∞ = 0.306 of exact exchange, by the film's calculated ε∞, and HISS is a double range-separated hybrid. An even number of electrons was relaxed without spin, and then tested for a lower magnetic state in r²SCAN, but not in the hybrids. \"HSE06, relaxed\" has each structure converged again in HSE06. The search alone was at the k-point (½, ½, ½). A site is named by the metals about its O in the perfect film. A vacancy's site is the O's place that is left over when all O are matched to those by the least movement. The vacancy was relaxed at every O, and again with each near O halfway into it. Further starts came from a learned potential, which relaxed nine hard shakes at every O, and annealed the 16 lowest sites for 16 ps at up to 900 K. The neutral vacancy was relaxed at every O and about the lowest ionised forms, with metals drawn together, but had no anneal of its own, which may raise the level. A neutral form counts only if it keeps its electrons, though one that gives them to the conduction band may lie lower. A minimum or a hop wasn't kept if its atoms that move over 0.5 Å (16 or more, for a neutral form) form a chain across the cell, and so join their own images. A glass can relax for good when it's disturbed. So at low or limiting minima the defect was undone and the film relaxed, and any gain of over 0.05 eV was added back there, and at each minimum that is nearer to that film than to the first. That test can miss a gain, so a low site may still owe some of its depth to one. It can also find a gain that a form hadn't taken, which puts that form too high. A vacancy's O was put back in its own place and in other holes, 24 of them for the lowest sites. Hops between those minima were then tried in rounds, the likeliest to carry the flow first, by nudged elastic bands, and each saddle was converged and relaxed down both sides. It gets the lesser of their gains, and lies no lower than either. A converged elastic band also joins its own ends, at its top, and a low one that failed to was run longer, with twice the images. A band can step over a narrow saddle or a gain, or pass through a minimum or a hop that spans the cell, and so may join its ends too low. A minimum's chain across the cell was counted from the first film. But once the search had ended, up to two refused minima of charge +2 were tested further, if they lay over 0.05 eV under the lowest and had no chain as counted from a film that had relaxed for good. Each was kept if it stayed that low after more tests for a gain, and also after allowing for its change against plain vacancies in a cell four times as large. A gain that those tests found was also added back at any kept minimum that is nearer to its film than to every earlier one. The long-range barrier is the top of the lowest way that was found from a site to its own periodic image, over the cell's lowest site, without the zero-point energy. The diffusivity D is that of one defect in equilibrium on the whole periodic network, as the mean of three axes. The search aims at the lowest way in any direction, so D is often that of one channel, which repeats from cell to cell. Rates are from harmonic transition-state theory with quantum modes and no thermal expansion, times Skodje and Truhlar's tunnelling factor for a parabolic barrier. A prefactor is one saddle's rate divided by exp(−barrier/kT), so it includes the zero-point energy, which the barrier leaves out. Every method's rate has r²SCAN's prefactor, in which any other mode within 15 cm⁻¹ of zero counts as 15. The modes are the whole cell's, at the search's settings. A site's share of the time includes its vibrations' free energy, and a rate from the lowest site counts only for that site's share. Only the sites and saddles that matter most were converged at 540 eV, and have their own hybrids and modes. The rest keep the search's energies, moved as those moved on average, though a hybrid can reorder them by a few tenths of an eV. A linear fit of ours, of the hybrids' energies to interatomic distances, then picked any further minima of charge +2 that a hybrid might put under the lowest, and up to three of those were converged too. One was passed over if it lay in another relaxed film, or if its own or a neighbour's undoing showed a gain in r²SCAN, or by that fit one of over half its depth in a hybrid. No value is the fit's. It also picked saddles to converge, where their assumed heights made a hybrid's way across seem too low or too high. A step's free energy is never taken as lower than that of either end. Where unconverged minima more than halved D in that way, the weightiest were converged too. A missed hop would make D too low, and a missed deeper site too high. A real film also has rarer and deeper sites than one cell, and other defects that trap, so fewer defects should move more slowly there. A formation energy has the Fermi level at the same method's conduction edge, with the atoms at rest, counts O from ½O₂ and H from ½H₂, and has Kumagai and Oba's correction for a charge's images, as the mean over the cell's converged structures at that charge. The level is the Fermi level at which the lowest forms that were found at the two charges tie, wherever they lie in the cell. It's counted from that edge, so one in the gap is negative. D is the vacancy's, as the net flow of O that it carries, and not a tracer's. D at the edge is for the Fermi level at the conduction edge, if the ionised vacancy freely becomes the cell's lowest neutral one, which is assumed not to move. That one's hops would raise it, and a lower neutral form would lower it. It leaves out the charge +1, and the change in vibrations between those two. In, Ga and Zn count as bonded to O within 2.65, 2.35 and 2.5 Å, and to H within 2.45, 2.2 and 2.25. A bond to O is broken or made if it passes that by 0.15 Å on both sides.", "film's_making": "The film is modelled by 8 cubic, periodic and stoichiometric cells of 162 atoms, with no surface and no hydrogen of their own. A learned potential cooled each from a melt, at 10 K/ps from 1,900 to 700 K, at no pressure. r²SCAN relaxed the cells to zero pressure, though a cube keeps a shear stress of about 1 GPa, and aged them: it put a vacancy (neutral, and +2) or a proton at each O, or a hydride beside each metal atom, relaxed, undid that and relaxed again, and kept any form that was over 0.04 eV lower with no O–O or metal–metal bond. A wider search can still find lower ones. A sputtered or ALD film isn't made so, and its structure may differ.", "known_errors": "An ionised vacancy's change fills much of so small a cell, so one cell's figures are rough. In six cells of different compositions, r²SCAN's search went on with more starts at every O, about 65% more hops and a longer anneal at 1,000 K. That found a lower way across in three, by 0.10 to 0.32 eV, and moved the barrier by 0.13 eV (root mean square; 9%) and D at 300 °C by 0.9 of a decade. In 12 cells the lowest site and the two weightiest saddles were converged again in a cell eight times as large, in r²SCAN at the lower cutoff and with no new search. The heights of 19 saddles moved by 0.27 eV (root mean square; 19% of the mean barrier), and by up to 0.8, while 5 didn't converge. None of those cells was of lowered density. A minimum that is nearer to several relaxed films than to the first takes the greatest of their gains, which may be too much. At the search's own sites every method takes r²SCAN's gain, which the lowest has in about a third of the cells. Some of a site's depth in a hybrid may be a gain of the film's that r²SCAN lacks. The remaining tests were of single hops in such films. At the full cutoff and with opposite finite differences, 12 hops' r²SCAN prefactors moved by 0.08 of a decade (root mean square; 20%), but the harmonic approximation itself wasn't tested. At the same structures, 31 r²SCAN barriers differed in VASP by 0.05 eV (root mean square; 6%). Against the RPA at the same structures, 36 barriers of defects with H were on average 12% lower in r²SCAN, and 7 to 8% in HSE06 and DD-PBE0, while HISS's scattered by 12%. For 24 of bare vacancies, the root mean square difference was 5% in HSE06 and DD-PBE0, 10% in r²SCAN and 14% in HISS.", "lab_check": "We found no measured barrier or rate that is known to be this defect's, so these values are unchecked. Models of films' anneals and transistors' drift that were built on like calculations have missed their tests against measurements.", "cell": {"name": "cell 2", "atoms": "Ga36 Zn36 O90", "side_Å": 12.53, "film's_density_g/cm³": 5.17, "defects_per_cm³": "5e+20"}, "search": "712 relaxations and 630 tried hops gave 510 minima and 273 saddles that were kept. Of those, 4 sites and 10 tops were converged at 540 eV and kept, which in r²SCAN at 300 °C have 100% of the defect's time and 98% of the resistance. The main ones are given.", "lowest_sites": [{"site": "O 123 (Ga2Zn)", "film's_change": {"furthest_move": "Ga by 1.42 Å", "move_over_0.5_Å": "1 Ga, 3 O and 1 Zn", "bonds_broken": "2 Ga–O and 2 Zn–O", "bonds_made": "1 Ga–O and 1 Zn–O"}, "over_the_lowest_eV": {"r²SCAN": 0.0, "HSE06": 0.0, "DD-PBE0": 0.0, "HISS": 0.0, "HSE06, relaxed": 0.0}, "share_of_the_defect's_time_in_r²SCAN": {"100 °C": "44%", "400 °C": "42%"}}, {"site": "O 123 (Ga2Zn)", "film's_change": {"furthest_move": "Ga by 1.42 Å", "move_over_0.5_Å": "1 Ga, 3 O and 2 Zn", "bonds_broken": "2 Ga–O and 3 Zn–O", "bonds_made": "1 Ga–O and 2 Zn–O"}, "over_the_lowest_eV": {"r²SCAN": 0.0, "HSE06": 0.01, "DD-PBE0": 0.01, "HISS": 0.01, "HSE06, relaxed": 0.01}, "share_of_the_defect's_time_in_r²SCAN": {"100 °C": "52%", "400 °C": "52%"}}], "lowest_way_across_in_r²SCAN": {"steps": 11, "sites": "O 151 (Ga2Zn2), O 98 (Ga2Zn2), O 137 (GaZn3), O 136 (Ga2Zn), O 149 (Ga2Zn), O 151 (Ga2Zn2)"}, "limiting_steps": [{"step": "the film rearranges about the defect", "top": "a saddle", "sites": ["Ga2Zn"], "O_moves_Å": 1.94, "film's_change": {"furthest_move": "O by 1.94 Å", "move_over_0.5_Å": "2 O and 1 Zn", "bonds_broken": "1 Ga–O and 1 Zn–O", "bonds_made": "2 Zn–O"}, "moving_O's_metals": "Zn at 1.87 Å (4 O), Zn at 1.92 Å (5 O), Zn at 2.17 Å (4 O)", "imaginary_wavenumber_cm⁻¹": 145, "over_the_lowest_site_eV": {"r²SCAN": 1.57, "HSE06": 1.63, "DD-PBE0": 1.69, "HISS": 1.88, "HSE06, relaxed": 1.63}, "prefactor_from_r²SCAN's_lowest_site_THz": {"100 °C": 2.0, "200 °C": 1.6, "300 °C": 1.4, "400 °C": 1.3}, "share_of_the_network's_resistance_in_r²SCAN": {"100 °C": "12%", "400 °C": "46%"}, "notes": ["Here or in a minimum beside it the film itself has relaxed for good, for which 0.40 eV, from the search, was added to every method's energy."]}, {"step": "O moves into the vacancy", "top": "a saddle", "sites": ["Ga2Zn2", "Ga2Zn"], "O_moves_Å": 2.02, "film's_change": {"furthest_move": "O by 2.02 Å", "move_over_0.5_Å": "1 O and 2 Ga", "bonds_broken": "1 Ga–O", "bonds_made": "2 Ga–O"}, "atoms_within_3.5_Å_of_the_moving_O_xyz": "O 0.00 0.00 0.00; Ga 0.78 -0.22 -1.54; Zn -0.69 1.31 1.02; O 1.11 -2.09 -1.30; O -0.08 -1.81 2.09; O -0.55 0.62 -2.85; O 0.86 2.22 2.03; Zn 1.83 -1.55 2.11; Ga -1.53 -2.51 1.27; O -1.05 3.21 0.34; O -1.70 1.19 2.68; O 2.08 -0.01 -2.81", "imaginary_wavenumber_cm⁻¹": 109, "over_the_lowest_site_eV": {"r²SCAN": 1.8, "HSE06": 1.92, "DD-PBE0": 2.02, "HISS": 2.26, "HSE06, relaxed": 1.93}, "prefactor_from_r²SCAN's_lowest_site_THz": {"100 °C": 110.0, "200 °C": 79.0, "300 °C": 66.0, "400 °C": 59.0}, "share_of_the_network's_resistance_in_r²SCAN": {"100 °C": "25%", "400 °C": "9%"}}, {"step": "the film rearranges about the defect", "top": "a saddle", "sites": ["Ga2Zn2"], "O_moves_Å": 1.77, "film's_change": {"furthest_move": "O by 1.77 Å", "move_over_0.5_Å": "1 O, 1 Zn and 1 Ga", "bonds_broken": "1 Ga–O", "bonds_made": "1 Ga–O and 1 Zn–O"}, "moving_O's_metals": "Zn at 1.87 Å (4 O), Zn at 1.88 Å (3 O), Zn at 2.23 Å (5 O)", "imaginary_wavenumber_cm⁻¹": 114, "over_the_lowest_site_eV": {"r²SCAN": 1.57, "HSE06": 1.65, "DD-PBE0": 1.69, "HISS": 1.81, "HSE06, relaxed": 1.66}, "prefactor_from_r²SCAN's_lowest_site_THz": {"100 °C": 3.3, "200 °C": 2.9, "300 °C": 2.7, "400 °C": 2.6}, "share_of_the_network's_resistance_in_r²SCAN": {"100 °C": "8%", "400 °C": "22%"}, "notes": ["Here or in a minimum beside it the film itself has relaxed for good, for which 0.42 eV, from the search, was added to every method's energy."]}, {"step": "O moves into the vacancy", "top": "a saddle", "sites": ["Ga2Zn", "Ga2Zn2"], "O_moves_Å": 2.06, "film's_change": {"furthest_move": "O by 2.06 Å", "move_over_0.5_Å": "3 O, 1 Zn and 2 Ga", "bonds_broken": "2 Ga–O and 1 Zn–O", "bonds_made": "2 Ga–O and 1 Zn–O"}, "moving_O's_metals": "Ga at 1.73 Å (4 O), Zn at 1.80 Å (4 O)", "imaginary_wavenumber_cm⁻¹": 107, "prefactor_from_r²SCAN's_lowest_site_THz": {"100 °C": 18.0, "200 °C": 15.0, "300 °C": 13.0, "400 °C": 12.0}, "share_of_the_network's_resistance_in_r²SCAN": {"100 °C": "18%", "400 °C": "4%"}, "sets_the_barrier_in": ["HISS"]}, {"step": "O moves into the vacancy", "top": "a saddle", "sites": ["Ga2Zn", "Ga2Zn2"], "O_moves_Å": 2.05, "film's_change": {"furthest_move": "O by 2.05 Å", "move_over_0.5_Å": "3 O and 2 Ga", "bonds_broken": "2 Ga–O", "bonds_made": "2 Ga–O"}, "atoms_within_3.5_Å_of_the_moving_O_xyz": "O 0.00 0.00 0.00; Ga 0.85 -0.23 -1.50; Zn -0.64 1.27 1.11; O 1.14 -2.10 -1.26; O -0.03 -1.86 2.09; O -0.48 0.61 -2.83; O 0.98 2.21 2.02; Ga -1.49 -2.55 1.29; Zn 1.88 -1.67 2.15; O -0.98 3.15 0.36; O -1.51 1.07 2.81", "imaginary_wavenumber_cm⁻¹": 108, "over_the_lowest_site_eV": {"HISS": 2.13}, "prefactor_from_r²SCAN's_lowest_site_THz": {"100 °C": 9.4, "200 °C": 7.4, "300 °C": 6.5, "400 °C": 6.0}, "share_of_the_network's_resistance_in_r²SCAN": {"100 °C": "13%", "400 °C": "2%"}, "sets_the_barrier_in": ["r²SCAN", "HSE06", "DD-PBE0", "HSE06, relaxed"]}], "its_range_across_methods": {"eV": 0.38, "percent_of_their_mean": 20}, "that_barrier_plus_the_lowest_site's_formation_energy_eV": {"r²SCAN": 4.14, "HSE06": 4.51, "DD-PBE0": 5.67, "HISS": 5.69, "HSE06, relaxed": 4.53}, "plainly_relaxed_vacancies_over_the_lowest_site_in_r²SCAN_eV": {"least": 0.0}, "level_(+2/0)_between_the_lowest_forms,_from_the_conduction_edge_eV": {"r²SCAN": 0.36, "HSE06": 0.16, "DD-PBE0": -0.32, "HISS": -0.06, "HSE06, relaxed": 0.15}, "notes": ["The defect was undone at 41 minima of charge +2, and gains of up to 0.48 eV were added back at 92 of all 510. Without that, r²SCAN's barrier in the search would be 1.90 eV and not 1.73."], "run_times": ["rough r²SCAN relaxations of a search, in our DFT code, 123 runs (162 atoms): 61 to 1,178 s each on 4 vCPUs (AMD EPYC, Intel Xeon).", "rough r²SCAN searches for saddles, from guesses or nudged elastic bands, with their descents, in our DFT code, 540 runs (161 atoms): 70 to 4,994 s each on 4 vCPUs (AMD EPYC, Intel Xeon).", "rough r²SCAN searches for saddles, from guesses or nudged elastic bands, with their descents, in our DFT code, 90 runs (161 atoms): 57 to 2,551 s each on 8 vCPUs (AMD EPYC, Intel Xeon).", "rough r²SCAN relaxations of a search, in our DFT code, 14 runs (162 atoms): 44 to 481 s each on 8 vCPUs (AMD EPYC, Intel Xeon).", "r²SCAN relaxation and single point, in our DFT code, 4 runs (161 atoms): 167 to 629 s each on 8 vCPUs (AMD EPYC, Intel Xeon).", "single points in HSE06, DD-PBE0, HISS, with the search for lower states, in our DFT code, 14 runs (161 atoms): 37 to 65 s each on one H100.", "HSE06 relaxation and single point, in our DFT code, 4 runs (161 atoms): 22 to 29 s each on one H100.", "the whole cell's rough r²SCAN force constants, by finite differences, in our DFT code, 9 runs (161 atoms): 1,733 to 5,467 s each on 16 vCPUs (AMD EPYC, Intel Xeon).", "r²SCAN saddle search and single point, in our DFT code, 10 runs (161 atoms): 205 to 796 s each on 8 vCPUs (AMD EPYC, Intel Xeon).", "HSE06 saddle search and single point, in our DFT code, 8 runs (161 atoms): 22 to 33 s each on one H100.", "HSE06 saddle search and single point, in our DFT code, 2 runs (161 atoms): 533 to 550 s each on 16 vCPUs (AMD EPYC).", "the whole cell's rough r²SCAN force constants, by finite differences, in our DFT code, 5 runs (161 atoms): 113 to 167 s each on one H100.", "the molecule O₂ in each method, in our DFT code (2 atoms): 79 s on one H200."]}